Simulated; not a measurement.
{"material": "Fm-3m NbN(100) on Fd-3m C(100)", "family": "metals on semiconductors and insulators", "design": {"substrate": "C", "film": "NbN", "fit": 1}, "method": "One abrupt interface between two stoichiometric slabs in vacuum, at 0 K, with the film strained to the substrate. Indices are on the axes of each space group's standard setting. Each crystal was relaxed beforehand in r²SCAN+rVV10 in VASP. The learned potential PET-MAD ranked its faces and endings, and with D3 chose the arrangement, and but for magnetic metals and some other magnets set the film's thinning and inner displacements and each slab's far face, which DFT holds as they are. r²SCAN+rVV10 in our DFT code (PAW, 480 eV, dipole correction) relaxed up to 6 Å on each side of the interface, and the same atoms of each slab alone, for up to three pairs of endings. The values are those of the pair with the highest work of separation less the cost of its two cuts, which is the potential's less what the bare slabs gain in DFT. Band edges are those of the unstrained bulk crystals in HSE06, plus any spin–orbit shift from r²SCAN in VASP, lined up by the atoms' potentials in each slab's middle, and followed to the interface along any field there.", "check_against_measurements": {"summary": "The barriers were compared with published measurements on 249 pairs, whatever face was measured and with a pair's two barriers related by its measured gap, and were 0.45 eV off for electrons and 0.53 for holes (root mean square), with the largest misses on wide gaps. Their differences between two substrates under one metal beat predicting none, though for electrons only narrowly without the gaps of over 5 eV, but those between two metals on one substrate didn't: they were 0.44 eV off against 0.38, though 70% of those measured at 0.2 eV or more had the right sign. The works were compared with those of 62 pairs, mostly from liquid drops on ceramics or glass and then raised by 28% (the median by which the solid metals' calculated surface energies exceed their liquids' measured surface tensions), and were 0.76 J/m² too high on average, most of all on nitrides, SiC and diamond, and their differences were worse than predicting none (1.04 against 0.54 J/m²). The dipole is unchecked. Where two metals' barriers were calculated to differ by 0.65 eV or more, the measured difference was typically a third of that, so a ranking of metals is the calculation's, and may not hold in real contacts. The 25 electron barriers that were calculated at 0.6 eV or less, with 1.5 eV or more for holes, were 0.5 eV too low on average. About a fifth of the library was added after this comparison: most of its magnets, ordered alloys and semimetals, every crystal of over 24 atoms, and those with Pr, Nd or a noble gas. Eleven electron barriers with those metals, seven of them Cr's, were then 0.77 eV off, or 0.43 without Cr on BN, which was 2.2 eV too low. Three more were stopped unfinished.", "properties": {"electron barrier": {"bar": "missed, with an error in a change of substrate of 0.63 eV, against a bar of 0.40 and 1.31 for predicting no change", "least_change_taken_as_resolved": "0.65 eV"}, "hole barrier": {"bar": "missed, with an error in a change of substrate of 0.80 eV, against a bar of 0.40 and 1.71 for predicting no change", "least_change_taken_as_resolved": "0.8 eV"}}, "failed": {"a barrier's change between two metals on one substrate": "an error of 0.44 eV, against a bar of 0.40 and 0.38 for predicting no change", "work of separation": "an error in a change of 1.04 J/m², against a bar of 0.45 and 0.54 for predicting no change"}}, "known_limit": "Against measurements of liquid metals on crystals with a gap, this method's works of separation did worse than predicting no change. They are those of ideal, clean faces, and can be many times the measured ones, above all on diamond, SiC and nitrides. Our DFT code often warns that a k-mesh, which is shifted off Γ, lacks the crystal's symmetry. For 107 bulk crystals with that warning, the HSE06 gaps were within 0.1 eV of VASP's. Its effect on the slabs is untested.", "warnings": ["Nothing tests how far the two crystals would react in time, or whether this interface could be grown. Other faces, endings or oxygen contents can give very different values."], "caution": "Some of these results are doubtful; see the notes after them.", "substrate": {"formula": "C", "space_group": "Fd-3m", "lattice_lengths_A": [3.559, 3.559, 3.559], "face": "(100)", "cells_in_the_ending": 1, "outer_planes_before_relaxing": "C, C at 0.9 Å, C at 1.8 Å, C at 2.7 Å", "hse06_gap_eV": 5.3, "r2scan_rvv10_gap_without_spin_orbit_coupling_eV": 4.34, "spin_orbit_coupling_included": false, "bare_ionisation_energy_eV": 6.67, "bare_electron_affinity_eV": 1.37}, "film": {"formula": "NbN", "space_group": "Fm-3m", "lattice_lengths_A": [4.404, 4.404, 4.404], "face": "(100)", "cells_in_the_ending": 1, "outer_planes_before_relaxing": "NbN, NbN at 2.2 Å", "on_the_relaxed_bare_face": "each element's outermost atom lies at a depth of 0.0 Å for N and 0.3 Å for Nb", "note": "The lattice lengths are the unstrained crystal's, and the bare levels the strained film's.", "bare_work_function_eV": 2.84}, "fit": "5 cells of NbN(100) on 8 of C(100), with [031] along [001], in 50.7 Å² and 204 atoms; the film is strained by +2.2% and +2.2% in the plane and −0.5% along its normal", "values": {"electron_barrier_eV": 4.48, "hole_barrier_eV": 0.82, "work_of_separation_J_per_m2": 2.95, "shortest_distance_across_A": 1.51, "interface_dipole_eV": -3.01}, "standard_errors": {}, "definitions": {"electron_barrier_eV": "The substrate's conduction edge less the Fermi level.", "hole_barrier_eV": "The Fermi level less the substrate's valence edge.", "work_of_separation_J_per_m2": "The energy to part the interface into two relaxed slabs, with the film still strained.", "shortest_distance_across_A": "The shortest distance between an atom of the substrate and one of the film.", "interface_dipole_eV": "How far joining raises the film's levels against the substrate's, from where a common vacuum level puts them."}, "search": ["the learned potential PET-MAD, with D3's dispersion, relaxed 32 placings, and has a work of separation of 2.44 J/m² for this one", "C ends, before relaxing and in one cell of its face, in C, C at 0.9 Å, C at 1.8 Å, C at 2.7 Å", "NbN ends, before relaxing and in one cell of its face, in NbN, NbN at 2.2 Å", "the far face of C, away from the interface, is capped with hydrogen, which the count of atoms includes"], "other_endings": [], "bonding": "shortest distance across 1.51 Å (N–C, the film's atom first); contacts within 1.17 times their covalent radii and 0.7 Å of both atoms' shortest: N–C 2.0 per nm² at 1.51 Å, Nb–C 21.7 per nm² at 2.13–2.81 Å", "structure": {"cell_A": [[5.033, 5.033, 0.0], [-5.033, 5.033, 0.0], [0.0, 0.0, 40.96]], "symbols": "C C C C C C C C C C C C C C C C H H C C C C C C C C C C C C C C C C H H C C C C C C C C C C C C C C C C H H C C C C C C C C C C C C C C C C H H C C C C C C C C C C C C C C C C H H C C C C C C C C C C C C C C C C H H C C C C C C C C C C C C C C C C H H C C C C C C C C C C C C C C C C H H Nb N Nb N Nb N Nb N Nb N Nb N Nb N Nb N Nb N Nb N Nb N Nb N Nb N Nb N Nb N Nb N Nb N Nb N Nb N Nb N Nb N Nb N Nb N Nb N Nb N Nb N Nb N Nb N Nb N Nb N", "substrate_atoms": 144, "positions_from_the_learned_potential_A": [[-2.37, 3.78, 7.82], [2.51, 7.55, 8.66], [-1.26, 2.52, 9.56], [-1.26, 3.77, 10.44], [-2.52, 3.77, 11.33], [-2.52, 2.52, 12.21], [-1.26, 2.52, 13.1], [-1.26, 3.77, 13.99], [-2.52, 3.77, 14.88], [-2.52, 2.52, 15.77], [-1.26, 2.52, 16.66], [-1.25, 3.75, 17.55], [-2.51, 3.76, 18.4], [2.51, 7.54, 19.24], [-1.36, 2.51, 20.23], [-1.69, 3.74, 21.05], [-2.76, 3.78, 6.81], [-1.36, 3.77, 7.57], [-2.37, 6.29, 7.82], [-2.52, 5.03, 8.66], [-1.26, 5.03, 9.56], [-1.26, 6.29, 10.44], [-2.52, 6.29, 11.33], [-2.52, 5.03, 12.21], [-1.26, 5.03, 13.1], [-1.26, 6.29, 13.99], [-2.52, 6.29, 14.88], [-2.52, 5.03, 15.77], [-1.26, 5.03, 16.66], [-1.24, 6.29, 17.55], [-2.5, 6.3, 18.4], [-2.51, 5.03, 19.25], [-1.33, 5.02, 20.26], [-1.67, 6.31, 21.01], [-2.76, 6.29, 6.81], [-1.36, 6.29, 7.57], [0.15, 1.26, 7.82], [5.03, 5.03, 8.66], [-3.78, 5.03, 9.56], [-3.77, 6.29, 10.44], [-0.0, 1.26, 11.33], [0.0, 0.0, 12.21], [-3.77, 5.03, 13.1], [1.26, 1.26, 13.99], [0.0, 1.26, 14.88], [0.0, 0.0, 15.77], [-3.77, 5.03, 16.66], [1.25, 1.26, 17.55], [-0.0, 1.26, 18.49], [0.01, 0.01, 19.43], [-3.68, 5.04, 20.25], [-3.27, 6.31, 21.0], [-0.25, 1.26, 6.81], [1.15, 1.26, 7.57], [0.15, 3.78, 7.82], [-0.01, 2.52, 8.66], [1.26, 2.52, 9.56], [1.26, 3.77, 10.44], [-0.0, 3.77, 11.33], [0.0, 2.52, 12.21], [1.26, 2.52, 13.1], [1.26, 3.77, 13.99], [0.0, 3.77, 14.88], [0.0, 2.52, 15.77], [1.26, 2.52, 16.66], [1.25, 3.77, 17.55], [0.0, 3.76, 18.49], [0.0, 2.5, 19.41], [1.36, 2.53, 20.22], [1.7, 3.79, 21.02], [-0.25, 3.78, 6.81], [1.15, 3.77, 7.57], [0.15, 6.29, 7.82], [-0.01, 5.03, 8.66], [1.26, 5.03, 9.56], [1.26, 6.29, 10.44], [-0.0, 6.29, 11.33], [0.0, 5.03, 12.21], [1.26, 5.03, 13.1], [1.26, 6.29, 13.99], [0.0, 6.29, 14.88], [0.0, 5.03, 15.77], [1.26, 5.03, 16.66], [1.25, 6.29, 17.54], [-0.0, 6.29, 18.49], [-0.0, 5.01, 19.41], [1.33, 5.04, 20.2], [1.62, 6.26, 21.04], [-0.25, 6.29, 6.81], [1.15, 6.29, 7.57], [0.15, 8.81, 7.82], [-0.01, 7.55, 8.66], [1.26, 7.55, 9.56], [-3.77, 3.77, 10.44], [-0.0, 8.81, 11.33], [0.0, 7.55, 12.21], [1.26, 7.55, 13.1], [-3.77, 3.77, 13.99], [0.0, 8.81, 14.88], [0.0, 7.55, 15.77], [1.26, 7.55, 16.66], [1.25, 8.81, 17.55], [0.0, 8.81, 18.5], [0.01, 7.57, 19.42], [1.33, 7.55, 20.25], [-3.34, 3.78, 21.08], [-0.25, 8.81, 6.81], [1.15, 8.8, 7.57], [2.66, 3.78, 7.82], [2.51, 2.52, 8.66], [-1.26, 7.55, 9.56], [-1.26, 8.81, 10.44], [2.52, 3.77, 11.33], [2.52, 2.52, 12.21], [-1.26, 7.55, 13.1], [3.77, 3.77, 13.99], [2.52, 3.77, 14.88], [2.52, 2.52, 15.77], [-1.26, 7.55, 16.66], [-1.24, 8.81, 17.54], [2.52, 3.78, 18.38], [2.53, 2.53, 19.23], [-1.32, 7.58, 20.25], [3.31, 3.81, 21.02], [2.27, 3.78, 6.81], [3.67, 3.77, 7.57], [2.66, 6.29, 7.82], [2.51, 5.03, 8.66], [3.77, 5.03, 9.56], [-1.26, 1.26, 10.44], [2.52, 6.29, 11.33], [2.52, 5.03, 12.21], [3.77, 5.03, 13.1], [-1.26, 1.26, 13.99], [2.52, 6.29, 14.88], [2.52, 5.03, 15.77], [3.77, 5.03, 16.66], [3.77, 6.29, 17.54], [2.51, 6.29, 18.38], [2.51, 5.04, 19.22], [3.68, 5.05, 20.22], [3.29, 6.27, 21.06], [2.27, 6.29, 6.81], [3.67, 6.29, 7.57], [2.26, 6.89, 33.89], [-3.78, 3.87, 34.15], [-3.78, 3.87, 31.97], [2.26, 6.9, 31.81], [2.25, 6.88, 29.66], [-3.78, 3.86, 29.66], [-3.51, 3.78, 27.52], [2.24, 6.75, 27.58], [2.47, 6.83, 25.44], [-3.69, 3.86, 25.41], [1.23, 8.83, 23.25], [2.26, 6.92, 23.39], [0.24, 0.85, 33.89], [-0.76, 2.86, 34.15], [-0.76, 2.87, 31.97], [0.25, 0.86, 31.81], [0.24, 0.84, 29.66], [-0.76, 2.86, 29.66], [-0.72, 2.67, 27.44], [0.51, 0.77, 27.54], [0.16, 0.88, 25.38], [-0.69, 2.93, 25.18], [-0.83, 2.88, 22.93], [0.31, 0.77, 23.24], [1.25, 3.87, 33.89], [0.25, 5.88, 34.15], [0.25, 5.89, 31.97], [1.26, 3.88, 31.81], [1.25, 3.86, 29.66], [0.24, 5.88, 29.66], [0.21, 5.92, 27.42], [1.34, 3.82, 27.37], [1.31, 3.83, 25.0], [0.42, 5.85, 25.2], [0.39, 5.89, 22.97], [1.11, 3.81, 22.42], [-0.76, 7.89, 33.89], [3.27, 4.88, 34.15], [3.27, 4.88, 31.97], [-0.76, 7.9, 31.81], [-0.76, 7.89, 29.66], [3.26, 4.87, 29.66], [3.43, 4.95, 27.42], [-0.6, 8.01, 27.54], [-0.75, 7.72, 25.38], [3.31, 4.75, 25.16], [3.49, 4.9, 22.93], [-0.64, 7.86, 23.26], [-1.77, 4.88, 33.89], [-2.77, 6.89, 34.15], [-2.77, 6.89, 31.97], [-1.76, 4.88, 31.81], [-1.77, 4.87, 29.66], [-2.78, 6.88, 29.66], [-2.52, 6.82, 27.47], [-1.58, 4.73, 27.56], [-1.63, 5.01, 25.41], [-2.81, 6.87, 25.28], [-2.67, 6.65, 23.03], [-1.7, 4.81, 23.33]], "relaxed_positions_A": [[-2.37, 3.78, 7.82], [2.51, 7.55, 8.66], [-1.26, 2.52, 9.56], [-1.26, 3.77, 10.44], [-2.52, 3.77, 11.33], [-2.52, 2.52, 12.21], [-1.26, 2.52, 13.1], [-1.26, 3.77, 13.99], [-2.52, 3.77, 14.88], [-2.52, 2.52, 15.77], [-1.26, 2.52, 16.66], [-1.25, 3.77, 17.55], [-2.52, 3.77, 18.4], [2.51, 7.54, 19.25], [-1.35, 2.5, 20.24], [-1.69, 3.74, 21.06], [-2.76, 3.78, 6.81], [-1.36, 3.77, 7.57], [-2.37, 6.29, 7.82], [-2.52, 5.03, 8.66], [-1.26, 5.03, 9.56], [-1.26, 6.29, 10.44], [-2.52, 6.29, 11.33], [-2.52, 5.03, 12.21], [-1.26, 5.03, 13.1], [-1.26, 6.29, 13.99], [-2.52, 6.29, 14.88], [-2.52, 5.03, 15.77], [-1.26, 5.03, 16.66], [-1.25, 6.29, 17.56], [-2.51, 6.29, 18.41], [-2.51, 5.03, 19.26], [-1.33, 5.02, 20.26], [-1.63, 6.31, 21.04], [-2.76, 6.29, 6.81], [-1.36, 6.29, 7.57], [0.15, 1.26, 7.82], [5.03, 5.03, 8.66], [-3.78, 5.03, 9.56], [-3.77, 6.29, 10.44], [-0.0, 1.26, 11.33], [0.0, 0.0, 12.21], [-3.77, 5.03, 13.1], [1.26, 1.26, 13.99], [0.0, 1.26, 14.88], [0.0, 0.0, 15.77], [-3.77, 5.03, 16.66], [1.26, 1.26, 17.56], [0.0, 1.25, 18.49], [0.0, 0.0, 19.43], [-3.67, 5.03, 20.27], [-3.28, 6.3, 21.04], [-0.25, 1.26, 6.81], [1.15, 1.26, 7.57], [0.15, 3.78, 7.82], [-0.01, 2.52, 8.66], [1.26, 2.52, 9.56], [1.26, 3.77, 10.44], [-0.0, 3.77, 11.33], [0.0, 2.52, 12.21], [1.26, 2.52, 13.1], [1.26, 3.77, 13.99], [0.0, 3.77, 14.88], [0.0, 2.52, 15.77], [1.26, 2.52, 16.66], [1.25, 3.77, 17.55], [-0.0, 3.77, 18.49], [0.0, 2.5, 19.42], [1.36, 2.52, 20.24], [1.66, 3.8, 21.03], [-0.25, 3.78, 6.81], [1.15, 3.77, 7.57], [0.15, 6.29, 7.82], [-0.01, 5.03, 8.66], [1.26, 5.03, 9.56], [1.26, 6.29, 10.44], [-0.0, 6.29, 11.33], [0.0, 5.03, 12.21], [1.26, 5.03, 13.1], [1.26, 6.29, 13.99], [0.0, 6.29, 14.88], [0.0, 5.03, 15.77], [1.26, 5.03, 16.66], [1.25, 6.29, 17.55], [-0.0, 6.3, 18.49], [-0.01, 5.02, 19.4], [1.33, 5.03, 20.19], [1.61, 6.25, 21.04], [-0.25, 6.29, 6.81], [1.15, 6.29, 7.57], [0.15, 8.81, 7.82], [-0.01, 7.55, 8.66], [1.26, 7.55, 9.56], [-3.77, 3.77, 10.44], [-0.0, 8.81, 11.33], [0.0, 7.55, 12.21], [1.26, 7.55, 13.1], [-3.77, 3.77, 13.99], [0.0, 8.81, 14.88], [0.0, 7.55, 15.77], [1.26, 7.55, 16.66], [1.25, 8.81, 17.55], [0.01, 8.81, 18.5], [0.0, 7.57, 19.43], [1.34, 7.54, 20.25], [-3.32, 3.76, 21.09], [-0.25, 8.81, 6.81], [1.15, 8.8, 7.57], [2.66, 3.78, 7.82], [2.51, 2.52, 8.66], [-1.26, 7.55, 9.56], [-1.26, 8.81, 10.44], [2.52, 3.77, 11.33], [2.52, 2.52, 12.21], [-1.26, 7.55, 13.1], [3.77, 3.77, 13.99], [2.52, 3.77, 14.88], [2.52, 2.52, 15.77], [-1.26, 7.55, 16.66], [-1.24, 8.81, 17.55], [2.52, 3.78, 18.38], [2.53, 2.53, 19.25], [-1.32, 7.58, 20.26], [3.33, 3.84, 21.04], [2.27, 3.78, 6.81], [3.67, 3.77, 7.57], [2.66, 6.29, 7.82], [2.51, 5.03, 8.66], [3.77, 5.03, 9.56], [-1.26, 1.26, 10.44], [2.52, 6.29, 11.33], [2.52, 5.03, 12.21], [3.77, 5.03, 13.1], [-1.26, 1.26, 13.99], [2.52, 6.29, 14.88], [2.52, 5.03, 15.77], [3.77, 5.03, 16.66], [3.78, 6.29, 17.55], [2.51, 6.29, 18.38], [2.5, 5.04, 19.21], [3.67, 5.04, 20.2], [3.3, 6.26, 21.06], [2.27, 6.29, 6.81], [3.67, 6.29, 7.57], [2.23, 6.9, 33.92], [-3.8, 3.88, 34.19], [-3.8, 3.88, 32.0], [2.24, 6.9, 31.85], [2.23, 6.89, 29.69], [-3.81, 3.87, 29.69], [-3.63, 3.81, 27.48], [2.09, 6.78, 27.62], [2.31, 6.97, 25.47], [-3.83, 3.92, 25.33], [1.02, 8.87, 23.19], [2.18, 6.96, 23.41], [0.22, 0.86, 33.92], [-0.78, 2.87, 34.19], [-0.78, 2.88, 32.0], [0.23, 0.87, 31.85], [0.22, 0.85, 29.69], [-0.79, 2.87, 29.69], [-0.83, 2.65, 27.5], [0.44, 0.82, 27.61], [0.09, 0.88, 25.47], [-0.79, 2.95, 25.24], [-0.86, 2.95, 22.97], [0.19, 0.81, 23.31], [1.23, 3.88, 33.92], [0.22, 5.89, 34.19], [0.23, 5.9, 32.0], [1.23, 3.89, 31.85], [1.23, 3.87, 29.69], [0.22, 5.89, 29.69], [0.02, 5.99, 27.53], [1.23, 3.85, 27.52], [1.15, 3.93, 24.93], [0.26, 5.9, 25.29], [0.33, 5.91, 22.97], [1.01, 3.87, 22.38], [-0.79, 7.9, 33.92], [3.24, 4.89, 34.19], [3.25, 4.89, 32.0], [-0.78, 7.91, 31.85], [-0.79, 7.9, 29.69], [3.24, 4.88, 29.69], [3.34, 5.04, 27.49], [-0.74, 8.1, 27.61], [-0.81, 7.81, 25.48], [3.19, 4.85, 25.24], [3.32, 5.0, 22.93], [-0.79, 7.87, 23.33], [-1.79, 4.88, 33.92], [-2.8, 6.9, 34.19], [-2.79, 6.9, 32.0], [-1.79, 4.89, 31.85], [-1.79, 4.88, 29.69], [-2.8, 6.89, 29.69], [-2.61, 6.88, 27.46], [-1.7, 4.72, 27.61], [-1.83, 5.0, 25.47], [-2.89, 6.95, 25.25], [-2.63, 6.66, 23.03], [-1.81, 4.85, 23.37]], "largest_force_eV_per_A": 0.12}, "notes_on_the_results": {"warnings": ["Alone, the slab of C has states deep in its gap, as a face that isn't fully reconstructed does. Its bare levels, the dipole and the work may therefore be far from a real surface's, and so may the line-up where the crystals hardly bond."]}, "run_times": ["structure search with the learned potential PET-MAD and D3 (204 atoms): 647 s on 16 vCPUs (AMD EPYC).", "r²SCAN+rVV10 potentials and edges of a bulk crystal in our DFT code (2 atoms): 7 s on 16 vCPUs (AMD EPYC).", "HSE06 band edges of a bulk crystal in our DFT code (2 atoms): 4 s on 16 vCPUs (AMD EPYC).", "r²SCAN+rVV10 relaxation of a slab in our DFT code, 4 runs (60 to 204 atoms): 58 to 536 s each on 16 vCPUs (AMD EPYC).", "r²SCAN+rVV10 single point of a slab in our DFT code, 3 runs (60 to 204 atoms): 47 to 303 s each on 16 vCPUs (AMD EPYC)."]}